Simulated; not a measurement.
{"formula": "Ni6Si5", "space_group": "P2_1/m", "property": "plasma frequency and Fermi velocity", "method": {"name": "r²SCAN", "program": "The DFT code and BoltzTraP2 26.3.1", "known_error": "In our tests on 28 metals, its plasma frequencies missed the measured ones by 13% in the median and were mostly too high, most of all in the magnets Fe and FeSn, at 1.7 and 2.6 times the measured."}, "notes": ["BoltzTraP2 interpolated the bands from 1620 irreducible k-points. The sums over the Fermi surface are at 300 K, without spin–orbit coupling. The plasma frequency is Drude's, unscreened. All electrons are taken to have one mean free path λ, which isn't calculated. Correlations that make electrons heavier are left out."], "values": {"plasma_frequency_eV": 2.82, "rms_fermi_velocity_1e5_m_per_s": 5.17, "resistivity_times_mean_free_path_1e-16_ohm_m2": 34.0, "lowest_plasma_frequency_eV": 1.34, "highest_plasma_frequency_eV": 4.37, "resistivity_times_mean_free_path_along_best_axis_1e-16_ohm_m2": 14.7, "resistivity_times_mean_free_path_along_worst_axis_1e-16_ohm_m2": 129}, "structure": {"cell": {"a": 5.739, "b": 3.189, "c": 14.397, "beta": 93.23}, "sites": [["Ni", "2e", 0.0051, 0.25, 0.0659], ["Ni", "2e", 0.3523, 0.25, 0.9515], ["Ni", "2e", 0.5145, 0.25, 0.7797], ["Ni", "2e", 0.6884, 0.25, 0.4951], ["Ni", "2e", 0.7922, 0.25, 0.3182], ["Ni", "2e", 0.8345, 0.25, 0.6688], ["Si", "2e", 0.0648, 0.25, 0.4359], ["Si", "2e", 0.1643, 0.25, 0.2168], ["Si", "2e", 0.444, 0.25, 0.6199], ["Si", "2e", 0.725, 0.25, 0.163], ["Si", "2e", 0.7275, 0.25, 0.9277]], "relaxed_in": "r²SCAN", "starting_structure": "a guess, made by putting other elements into another crystal's structure, and relaxing or resizing it with learned potentials"}, "ground_state": {"method": "r²SCAN", "program": "dft", "energy_above_hull_meV_per_atom": 32, "magnetic_order": "none"}, "notes_on_the_results": {"notes": ["The plasma frequency is 4.37 eV along b, 1.73 normal to the bc plane and 1.34 along c, with a root mean square of 2.82. On their own k-mesh, these sums have 0.14 states per eV and atom at the Fermi level.", "The resistivity times λ is 14.7 × 10⁻¹⁶ Ω m² along b, 81.5 at 4° from the normal to the bc plane and 129 at 4° from c, with a harmonic mean of 34.0."]}, "run_times": {"this_property": ["r²SCAN single point with band energies, 9 runs (22 atoms, 160 k-points): from 25 s (bands at 90 k-points) to 50 s (bands at 594 k-points) on 16 vCPUs (AMD EPYC), summing to 6.4 min.", "BoltzTraP2, band interpolation and Boltzmann transport, 4 runs (22 atoms, 10 bands): from 3 s (90 irreducible k-points) to 14 s (1,620 irreducible k-points) on 4 vCPUs (AMD EPYC), summing to 26 s.", "Together these used 1.7 vCPU-hours."]}}